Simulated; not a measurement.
{"series": "Pairs of Sc on a site of Si with a defect between the sites in 4H-SiC, at the charge 0", "what_changes": "the partner", "about": "These values are gathered from the members' own records, and the series may have further members that aren't given here. A pair of members is compared in the methods that have both. The methods disagree on it if two put it in opposite orders, each by more than any stated margin, and it's otherwise too close to tell if one is within that margin. Signs are counted likewise. A percentage is null where the mean size is within the margin. Agreement between methods doesn't show that they're right.", "quantities": [{"quantity": "the relaxation volume, in Å³", "methods_and_checks": ["Plane-wave PAW DFT, from supercells' stresses, with each method on its own lattice. Against measurements, and as a share of their mean size, HSE06 missed the volumes of 12 dopants in Si, Ge, GaAs and diamond by 20% on average, the pressure shifts of 16 levels in Si, Ge, GaAs and InP by 19%, and the traceless dipoles of 6 defects in Si and diamond by 26%, with every clear sign right. Most of those levels' shifts are largely the band's own. No other host was checked, and so no oxide or nitride."], "members": [{"member": "an interstitial C", "HSE06": 19.4, "DD-r²SCAN": 19.6, "r²SCAN": 19.7}, {"member": "an interstitial F", "HSE06": 19.6, "DD-r²SCAN": 19.7, "r²SCAN": 19.8}, {"member": "an interstitial H", "HSE06": 10.9, "DD-r²SCAN": 11.0, "r²SCAN": 11.0}, {"member": "an interstitial O", "HSE06": 18.6, "DD-r²SCAN": 18.7, "r²SCAN": 18.8}], "agreement": {"margin": 0.7, "all methods": {"on_each_member's_sign": {"agree": 4, "disagree": 0}, "on_each_pair's_order": {"agree": 5, "disagree": 0, "too_close_to_tell": 1}}, "DD-r²SCAN against HSE06": {"on_each_member's_sign": {"agree": 4, "disagree": 0}, "on_each_pair's_order": {"agree": 5, "disagree": 0, "too_close_to_tell": 1}, "mean_difference": 0.125, "mean_absolute_difference_as_percent_of_the_mean_size": 0.7, "mean_absolute_difference_in_changes_between_members_as_percent_of_their_mean_size": 1.1}, "r²SCAN against HSE06": {"on_each_member's_sign": {"agree": 4, "disagree": 0}, "on_each_pair's_order": {"agree": 5, "disagree": 0, "too_close_to_tell": 1}, "mean_difference": 0.2, "mean_absolute_difference_as_percent_of_the_mean_size": 1.2, "mean_absolute_difference_in_changes_between_members_as_percent_of_their_mean_size": 2.2}}}]}